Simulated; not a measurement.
{"formula": "HfCoC", "space_group": "P-62m", "property": "plasma frequency and Fermi velocity", "method": {"name": "r²SCAN", "program": "The DFT code and BoltzTraP2 26.3.1", "known_error": "In our tests on 28 metals, its plasma frequencies missed the measured ones by 13% in the median and were mostly too high, most of all in the magnets Fe and FeSn, at 1.7 and 2.6 times the measured."}, "notes": ["BoltzTraP2 interpolated the bands from 572 irreducible k-points. The sums over the Fermi surface are at 300 K, without spin–orbit coupling. The plasma frequency is Drude's, unscreened. All electrons are taken to have one mean free path λ, which isn't calculated. Correlations that make electrons heavier are left out.", "These are the figures of the magnetic order that is given, and can change much with that order.", "The remaining notes are on the crystal's structure and ground state.", "r²SCAN can give a metal moments that are too large, or that the real one lacks, and can choose the wrong order."], "values": {"plasma_frequency_eV": 1.98, "rms_fermi_velocity_1e5_m_per_s": 2.95, "resistivity_times_mean_free_path_1e-16_ohm_m2": 39.4, "lowest_plasma_frequency_eV": 1.79, "highest_plasma_frequency_eV": 2.31, "resistivity_times_mean_free_path_along_best_axis_1e-16_ohm_m2": 31.2, "resistivity_times_mean_free_path_along_worst_axis_1e-16_ohm_m2": 45.3}, "structure": {"cell": {"a": 5.973, "c": 3.23}, "sites": [["Hf", "3f", 0.4073, 0, 0], ["Co", "3g", 0.7603, 0, 0.5], ["C", "1a", 0, 0, 0], ["C", "2d", "1/3", "2/3", 0.5]], "relaxed_in": "r²SCAN", "starting_structure": "a guess, made by putting other elements into a known structure and scaling its cell"}, "ground_state": {"method": "r²SCAN", "program": "dft", "energy_above_hull_meV_per_atom": 370, "magnetic_order": "antiferromagnetic"}, "notes_on_the_results": {"notes": ["The plasma frequency is 1.79 eV in the ab plane and 2.31 along c, with a root mean square of 1.98. On their own k-mesh, these sums have 0.19 states per eV and atom at the Fermi level.", "The resistivity times λ is 45.3 × 10⁻¹⁶ Ω m² in the ab plane and 31.2 along c, with a harmonic mean of 39.4."]}, "run_times": {"this_property": ["r²SCAN single point with band energies, 8 runs (18 atoms, 648 k-points, spin-polarised): from 42 s (bands at 40 k-points) to 2.3 min (bands at 320 k-points) on 16 vCPUs (AMD EPYC), summing to 13 min.", "BoltzTraP2, band interpolation and Boltzmann transport, 4 runs (18 atoms, 10 bands): from 5 s (96 irreducible k-points) to 8 s (572 irreducible k-points) on 4 vCPUs (AMD EPYC), summing to 25 s.", "Together these used 3.6 vCPU-hours."]}}